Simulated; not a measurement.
{"formula": "Y4TiO4Se4", "space_group": "C2/m", "property": "orbital make-up of the electronic states", "method": {"name": "r²SCAN, with Löwdin's projections of the states", "program": "our DFT code", "known_error": "In our tests on 61 crystals, our DFT code and VASP agreed within 0.05 eV on a centre and 1 point on a share nine times in ten, but another choice of orbitals often changes a share by 10 to 60% of itself, and typically moves a centre by 0.1 eV, or by 0.3 for an early metal's d and 0.7 for a metal's p."}, "notes": ["Our DFT code projects the states on free atoms' orbitals, made orthogonal by Löwdin's method, and our own script averages over energy, so counts and shares are approximate.", "A shell's centre is the mean energy of the middle 80% of its filled states, over all its element's atoms, and its marks are the means around their 10% and 90% points. Its count includes its share of the bonds, so a formally empty shell has one too.", "What a shell has below the lowest energy that is counted, as in the 2s bands of N, O and F, is left out, so its count can be short.", "Energies are from the valence-band top, and states are counted down to −12 eV. A shell may have gaps between its marks, so its centre is a mean and needn't be a level. Weight in a distant band can pull a mark far out, and the centre too.", "The shares of the highest filled and the lowest empty state are means over any states that are degenerate with them. Those within 0.3 eV can differ, since a flatter band nearby can outweigh that state.", "The rest of the states lies in shells that aren't named, such as most elements' outer s, or in no orbital, as between the atoms. Most metals' empty p shells aren't projected on, so their neighbours' counts and shares take in part of that weight.", "The d shell of Y is wide enough to take in part of the neighbours' states, so its weight in the filled states can be too high.", "These states are calculated without spin–orbit coupling, which would split Se 4p."], "values": {"filled_shells": {"Y 4d": {"electrons_per_atom": 1.4, "centre_eV": -3.43, "lower_mark_eV": -6.6, "upper_mark_eV": -1.1}, "Ti 3d": {"electrons_per_atom": 2.2, "centre_eV": -3.3, "lower_mark_eV": -5.3, "upper_mark_eV": -1.4}, "O 2p": {"electrons_per_atom": 4.9, "centre_eV": -3.85, "lower_mark_eV": -5.2, "upper_mark_eV": -2.0}, "Se 4p": {"electrons_per_atom": 4.7, "centre_eV": -1.84, "lower_mark_eV": -3.6, "upper_mark_eV": -0.4}}, "shares_within_0.3_eV_of_the_valence_band_top_percent": {"Se 4p": 82, "Y 4d": 8, "O 2p": 5, "Ti 3d": 2, "the rest": 3}, "shares_within_0.3_eV_of_the_conduction_band_bottom_percent": {"Ti 3d": 78, "Se 4p": 15, "Y 4d": 2, "O 2p": 1, "the rest": 4}, "shares_of_the_highest_filled_state_percent": {"Se 4p": 84, "Y 4d": 9, "O 2p": 6, "the rest": 1}, "shares_of_the_lowest_empty_state_percent": {"Ti 3d": 84, "Se 4p": 8, "Y 4d": 3, "O 2p": 1, "the rest": 5}}, "structure": {"cell": {"a": 15.686, "b": 3.719, "c": 9.623, "beta": 117.78}, "sites": [["Y", "4i", 0.2227, 0, 0.3284], ["Y", "4i", 0.4745, 0, 0.6688], ["Ti", "2a", 0, 0, 0], ["O", "4i", 0.0519, 0, 0.2223], ["O", "4i", 0.3173, 0, 0.59], ["Se", "4i", 0.1162, 0, 0.6332], ["Se", "4i", 0.3774, 0, 0.9837]], "relaxed_in": "r²SCAN", "starting_structure": "a guess, made by putting other elements into another crystal's structure, and relaxing or resizing it with learned potentials"}, "ground_state": {"method": "r²SCAN", "program": "our DFT code", "energy_above_hull_meV_per_atom": 0, "magnetic_order": "none"}, "notes_on_the_results": {"notes": ["The remaining notes are on the crystal's structure and ground state.", "At its size, the gap in r²SCAN is typically 20 to 40% too narrow, by our tests, and can be under half the real one."]}, "run_times": {"this_property": ["Our DFT code, r²SCAN single point with density of states (13 atoms, 9×9×9 k-mesh, 16×16×16 k-mesh for the density of states): 2.0 min on 16 vCPUs (AMD EPYC)."]}}